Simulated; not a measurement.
{"reaction": "Ir(C2H4)Cp + H2O → IrH(C2H4)Cp(OH)", "what": "Oxidative addition in the gas: the metal inserts into the O–H bond of H2O.", "abbreviations": {"Cp": "cyclopentadienyl, C5H5"}, "about": "One reaction of two uncharged molecules in the gas. The first is a precursor for atomic layer or chemical vapour deposition, a fragment of one or the product of its earlier exchanges, and the other a co-reactant, etchant, by-product or radical that it may meet. Such reactions run where doses overlap, and are only analogues of those on a surface. The reaction was listed by rule, so the same pair may react faster in another way, and its molecules may never have been made. Each is taken as a monomer, though some, such as BH3 and many of Al's, dimerise. Formulas show which atoms are joined, and no multiple bonds.", "method": {"program": "PySCF 2.15.1, in Gaussian basis sets with density fitting. Elements beyond Kr have scalar-relativistic core potentials, and lighter ones no relativity.", "search": "The learned potential OrbMol-v2 searched each molecule's shapes, conformers and spins. It sought the path from random guesses with the bonds half made, and by drawing the free molecules together, and followed each saddle down on both sides. Isomers of one complex are taken to interconvert freely.", "structures": "The lowest few forms of each molecule and the lowest path's saddles were relaxed in ωB97X-D3(BJ), in def2-TZVP with def2-SVP on C and H. So were that path's intermediates, and the reactants' complex and the deepest one where the potential binds them by over 34 kJ/mol, in one whole spin. That functional also gave the harmonic vibrations (by finite differences), the dipoles, the Mayer bond orders and the Hirshfeld charges, whose free atoms are spherical, spin-restricted Hartree–Fock ones.", "energies": "Single points on those structures in def2-TZVPD, with no counterpoise correction. ωB97M-V is the main method, and each molecule has the spin that is lowest in it. Open shells are unrestricted, and so is a singlet saddle, pair's complex or molecule with a partly filled d shell, where ωB97X-D3(BJ) finds that lower. Those states were tested for stability only in that functional, from which the others start. The d⁰ molecules of Cr, Ru and Os were tested too, unless a doubt says otherwise, but are taken as open shells only where all four functionals prefer that by 8 kJ/mol or more, since exact exchange favours it. Other singlet molecules are restricted and untested. r²SCAN has no exact exchange, and usually puts barriers too low. Spin–orbit coupling is left out, but for the levels of free O, OH and halogen atoms, which are from separate first-order PBE0 runs in our DFT code.", "CCSD(T)": "On restricted Hartree–Fock orbitals with a frozen core, in def2-TZVPP, plus MP2's change on going to def2-QZVPP. It isn't extrapolated to a complete basis. Transition metals' outer s and p shells, and the d shells of Ga to Br and In to I, are correlated in these valence bases with no counterpoise correction, which overbinds their saddles and complexes (by up to 26 kJ/mol, or 39%, in a few tests in MP2).", "thermal_terms": "Ideal gases at 1 bar, of rigid rotors with unscaled harmonic vibrations, each in one conformer. The entropy of modes under about 100 cm⁻¹ is damped by Grimme's formula. All the methods share these terms.", "rates": "Transition-state theory from the free reactants over each saddle, with Eckart's tunnelling. That is in series with their meeting, as hard spheres 5 Å across, and with the products' parting, by detailed balance with such a meeting (or for a single product, with its falling apart at kT/h). They're forward rates, in the limit of high pressure, with any complex in a steady state. An error of 10 kJ/mol changes one eightfold at 300 °C. The shared entropies' error can be tenfold too, and isn't in the spread."}, "known_errors": ["Against measurements on small molecules, ωB97M-V missed three of our five marks. Its reaction enthalpies are off by 7 kJ/mol on average (8%) in 27 cases with no transition metal, which passed, and by 20 (24%) in 14 with one, which missed. Its 16 rates of abstraction are off threefold on average, which passed. Its 12 other rates are off twentyfold, and their changes between like cases by 106%, which missed. The worst are its only two of transition metals: Ti(NMe2)4 with NH3 is ten million times too slow, for no known reason, and Fe(CO)4 with H2, which changes spin, 20,000 times too fast. Its 20 activation energies are off by 7 kJ/mol (42%), which missed. In that order CCSD(T), which lacks that Ti case, is off by 6%, 16%, elevenfold, eightfold and 21%. Four more cases have no calculated rate. Nearly all the rates are of silanes and germanes, and none is of Mo, W, Ru, Rh or Ir, nor of an exchange between centres, a silylation, an addition to an oxo or a transfer of O.", "In 47 random cases with a rate, most of them small, a separate search from other random starts gave one over ten times higher in 1 (2%), by 300,000 times, and over ten times lower in 2.", "DFT refines only the potential's lowest saddle for a stage, unless that fails. "], "molecules": {"Ir(C2H4)Cp": {"spin": "singlet", "charges_e": ["Ir +0.16"], "dipole_D": 1.53, "symmetry_number": 1}, "H2O": {"spin": "singlet", "reacting_bonds": ["O–H 0.96 Å, order 1.00"], "dipole_D": 2.05, "symmetry_number": 2}, "IrH(C2H4)Cp(OH)": {"spin": "singlet", "reacting_bonds": ["Ir–O 2.03 Å, order 0.80", "Ir–H 1.58 Å, order 0.86"], "charges_e": ["Ir +0.23"], "dipole_D": 3.56, "symmetry_number": 1}}, "the_parted_bond_in_the_product": "O–H 2.40 Å, order 0.00", "reaction_enthalpy_at_298_K_kJ_mol": {"ωB97M-V": -82.5, "PW6B95-D3(BJ)": -72.3, "PBE0-D3(BJ)": -76.9, "r²SCAN-D4": -95.6, "CCSD(T)": -83.4, "range": "23.3 kJ/mol, 28% of their mean size", "signs": "agree"}, "of_which_zero_point_kJ_mol": 10.3, "reaction_entropy_at_298_K_J_mol_K": -155.1, "ωB97M-V_reaction_free_energy_at_1_bar_kJ_mol": {"100 °C": -24.7, "200 °C": -9.4, "300 °C": 5.8, "400 °C": 20.8}, "paths": [{"whole_spin": "singlet", "tries": 208, "path": "The lowest found. A lower one may exist.", "stages": [{"saddle_between": "the reactants' complex and the product, by descents on the potential, whose saddle is like this one", "imaginary_mode_cm-1": "1251i", "enthalpy_over_the_free_reactants_at_298_K_kJ_mol": {"ωB97M-V": 6.1, "PW6B95-D3(BJ)": 10.7, "PBE0-D3(BJ)": 2.2, "r²SCAN-D4": -16.1, "CCSD(T)": 2.6, "range": "26.8 kJ/mol, of values near zero", "signs": "differ"}, "of_which_zero_point_kJ_mol": 2.6, "entropy_at_298_K_J_mol_K": -157.4, "parting": ["O–H 1.37 Å, order 0.36"], "forming": ["Ir–O 2.13 Å, order 0.50", "Ir–H 1.63 Å, order 0.59"], "charge_on_the_first_reactants_atoms_e": 0.1, "structure_Å": "Ir 0.00 0.00 0.00; C -0.47 0.92 -1.82; H 0.16 1.79 -2.03; H -1.54 1.11 -1.95; C 0.05 -0.40 -2.06; H 1.06 -0.53 -2.45; H -0.64 -1.19 -2.40; C 1.05 1.68 1.18; H 0.88 2.74 1.02; C 0.38 0.86 2.11; H -0.41 1.18 2.78; C 0.88 -0.49 1.99; H 0.58 -1.33 2.60; C 1.88 -0.50 0.97; H 2.49 -1.35 0.67; C 1.94 0.83 0.41; H 2.63 1.17 -0.36; O -2.01 -0.68 0.08; H -0.86 -1.39 -0.09; H -2.39 -0.56 -0.80"}], "lowest_complexes_found": [{"what": "the reactants' complex", "enthalpy_over_the_free_reactants_at_298_K_kJ_mol": {"ωB97M-V": -66.4, "PW6B95-D3(BJ)": -56.1, "PBE0-D3(BJ)": -58.4, "r²SCAN-D4": -60.6, "range": "10.3 kJ/mol, 17% of their mean size", "signs": "agree"}, "entropy_at_298_K_J_mol_K": -148.3, "parting": ["O–H 0.97 Å, order 0.96"], "forming": ["Ir–O 2.22 Å, order 0.32", "Ir–H 2.64 Å, order 0.00"], "charge_on_the_first_reactants_atoms_e": -0.21}]}], "rates": {"°C": [100, 200, 300, 400], "log10_rate_constant_cm3_per_molecule_and_s": {"ωB97M-V": [-15.1, -14.8, -14.6, -14.4], "PW6B95-D3(BJ)": [-15.7, -15.3, -15.0, -14.8], "PBE0-D3(BJ)": [-14.6, -14.4, -14.3, -14.1], "r²SCAN-D4": [-12.4, -12.6, -12.7, -12.8], "CCSD(T)": [-14.7, -14.5, -14.3, -14.2], "range": [3.3, 2.7, 2.3, 2.0]}, "ωB97M-V_log10_chance_per_collision": [-5.8, -5.6, -5.4, -5.3], "ωB97M-V_limited_at_300_°C_by": "a saddle", "ωB97M-V_tunnelling_factor_at_the_highest_saddle": [2.3, 1.7, 1.5, 1.3]}, "doubts": ["A single product has to lose its energy in collisions, so at a reactor's low pressure the rate can be far lower, or the product may fall apart in another way."], "run_times": ["search over shapes, conformers and spins, with the learned potential OrbMol-v2, 3 runs (3 to 20 atoms): 13 to 109 s each on 4 vCPUs (AMD EPYC, Intel Xeon).", "ωB97X-D3(BJ) relaxations and vibrations, and single points in four functionals, in PySCF, 2 runs (17 to 20 atoms): 1,036 to 1,140 s each on 8 vCPUs (AMD EPYC).", "ωB97X-D3(BJ) relaxations and vibrations, and single points in four functionals, in PySCF (3 atoms): 18 s on 4 vCPUs (AMD EPYC).", "search for a reaction's path, with the learned potential OrbMol-v2, 2 runs (20 atoms): 329 to 825 s each on 16 vCPUs (AMD EPYC, Intel Xeon).", "ωB97X-D3(BJ) saddle search and vibrations, and single points in four functionals, in PySCF (20 atoms): 1,363 s on 8 vCPUs (AMD EPYC).", "ωB97X-D3(BJ) relaxation of a complex, its vibrations, and single points in four functionals, in PySCF (20 atoms): 2,214 s on 8 vCPUs (Intel Xeon).", "CCSD(T) in a triple-zeta basis, and MP2 in that and a quadruple-zeta one, in PySCF, 3 runs (17 to 20 atoms): 3,228 to 8,196 s each on 32 vCPUs (AMD EPYC, Intel Xeon).", "CCSD(T) in a triple-zeta basis, and MP2 in that and a quadruple-zeta one, in PySCF (3 atoms): 5 s on 4 vCPUs (AMD EPYC)."]}